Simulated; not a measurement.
{"series": "Core-level shifts of the host's atoms around a guest on a site of Si in 4H-SiC", "what_changes": "the guest and the charge, and with them at times the shape or the kind of site", "about": "These values are gathered from the members' own records, and the series may have further members that aren't given here. A pair of members is compared in the methods that have both. The methods disagree on it if two put it in opposite orders, each by more than any stated margin, and it's otherwise too close to tell if one is within that margin. Signs are counted likewise. A percentage is null where the mean size is within the margin. Agreement between methods doesn't show that they're right.", "quantities": [{"quantity": "the C 1s shift of any C that is bonded to H, or else of the defect's own C, or else of the one whose bonds it changes most, or if our count of bonds finds none, of the one within 5.5 Å that has the largest initial-state shift, against its own site in the perfect crystal (or, if it's on none, the mean of the sites), in eV", "methods_and_checks": ["Each is a ΔSCF shift in VASP, with a whole core hole, on r²SCAN's structure in a cell of 160 sites, and is positive for a higher binding energy. A small v is a vacancy. This method missed its lab check: r²SCAN's shifts of hosts' atoms were a mean 56% off those measured for the same bonds at surfaces, at interfaces and in films, mostly too large at charged defects and too small at neutral ones, and its shifts of guests were 89% off. That of Si–H in silicon had the wrong sign, and no metal's line was checked."], "members": [{"member": "Ag_Si(-3)", "note": "The C is on or near a site of its own, 2.1 Å from the nearest part of the defect, and has 3 Si at 1.79 Å and 1 Ag at 2.14 Å. The site of Si that holds Ag is of kind 1 of 2, which has 4 C at 1.88 to 1.89 Å in the perfect crystal.", "r²SCAN": -2.33, "HSE06": -2.39, "PBEsol": -2.19}, {"member": "Al_Si(-1)", "note": "The C is on or near a site of its own, 2.0 Å from the nearest part of the defect, and has 3 Si at 1.85 Å and 1 Al at 1.97 Å. The site of Si that holds Al is of kind 2 of 2, which has 4 C at 1.89 to 1.90 Å in the perfect crystal.", "r²SCAN": -1.07, "HSE06": -1.08, "PBEsol": -1.02}, {"member": "As_Si(+1)", "note": "The C is on or near a site of its own, 1.9 Å from the nearest part of the defect, and has 3 Si at 1.90 to 1.91 Å and 1 As at 1.92 Å. The site of Si that holds As is of kind 1 of 2, which has 4 C at 1.88 to 1.89 Å in the perfect crystal.", "r²SCAN": 1.1, "HSE06": 1.12, "PBEsol": 1.05}, {"member": "Au_Si(-3)", "note": "The C is on or near a site of its own, 2.2 Å from the nearest part of the defect, and has 3 Si at 1.80 Å and 1 Au at 2.18 Å. The site of Si that holds Au is of kind 2 of 2, which has 4 C at 1.89 to 1.90 Å in the perfect crystal.", "r²SCAN": -2.21, "HSE06": -2.25, "PBEsol": -2.06}, {"member": "B_Si(-1)", "note": "The C is on or near a site of its own, 1.8 Å from the nearest part of the defect, and has 1 B at 1.78 Å and 3 Si at 1.88 Å. The site of Si that holds B is of kind 2 of 2, which has 4 C at 1.89 to 1.90 Å in the perfect crystal.", "r²SCAN": -0.66, "HSE06": -0.65, "PBEsol": -0.62}, {"member": "Be_Si(-2)", "note": "The C is on or near a site of its own, 1.9 Å from the nearest part of the defect, and has 3 Si at 1.83 to 1.84 Å and 1 Be at 1.90 Å. The site of Si that holds Be is of kind 2 of 2, which has 4 C at 1.89 to 1.90 Å in the perfect crystal.", "r²SCAN": -1.76, "HSE06": -1.76, "PBEsol": -1.66}, {"member": "Ca_Si(-2)", "note": "The C is on or near a site of its own, 2.2 Å from the nearest part of the defect, and has 3 Si at 1.79 to 1.80 Å and 1 Ca at 2.24 Å. The site of Si that holds Ca is of kind 1 of 2, which has 4 C at 1.88 to 1.89 Å in the perfect crystal.", "r²SCAN": -2.26, "HSE06": -2.29, "PBEsol": -2.14}, {"member": "Cd_Si(-2)", "note": "The C is on or near a site of its own, 2.2 Å from the nearest part of the defect, and has 3 Si at 1.81 Å and 1 Cd at 2.15 Å. The site of Si that holds Cd is of kind 1 of 2, which has 4 C at 1.88 to 1.89 Å in the perfect crystal.", "r²SCAN": -1.76, "HSE06": -1.78, "PBEsol": -1.64}, {"member": "Co_Si(+1)", "note": "The C is on or near a site of its own, 1.9 Å from the nearest part of the defect, and has 1 Co at 1.88 Å and 3 Si at 1.91 Å. The site of Si that holds Co is of kind 2 of 2, which has 4 C at 1.89 to 1.90 Å in the perfect crystal.", "r²SCAN": 0.77, "HSE06": 0.89, "PBEsol": 0.76}, {"member": "Cu_Si(-3)", "note": "The C is on or near a site of its own, 2.0 Å from the nearest part of the defect, and has 3 Si at 1.80 Å and 1 Cu at 2.04 Å. The site of Si that holds Cu is of kind 2 of 2, which has 4 C at 1.89 to 1.90 Å in the perfect crystal.", "r²SCAN": -2.41, "HSE06": -2.49, "PBEsol": -2.27}, {"member": "Ga_Si(-1)", "note": "The C is on or near a site of its own, 2.0 Å from the nearest part of the defect, and has 3 Si at 1.84 to 1.85 Å and 1 Ga at 2.00 Å. The site of Si that holds Ga is of kind 2 of 2, which has 4 C at 1.89 to 1.90 Å in the perfect crystal.", "r²SCAN": -0.94, "HSE06": -0.95, "PBEsol": -0.88}, {"member": "Ge_Si(0)", "note": "The C is on or near a site of its own, 2.0 Å from the nearest part of the defect, and has 3 Si at 1.87 to 1.88 Å and 1 Ge at 1.96 Å. The site of Si that holds Ge is of kind 2 of 2, which has 4 C at 1.89 to 1.90 Å in the perfect crystal.", "r²SCAN": 0.04, "HSE06": 0.04, "PBEsol": 0.05}, {"member": "Hf_Si(0)", "note": "The C is on or near a site of its own, 2.1 Å from the nearest part of the defect, and has 3 Si at 1.85 Å and 1 Hf at 2.09 Å. The site of Si that holds Hf is of kind 1 of 2, which has 4 C at 1.88 to 1.89 Å in the perfect crystal.", "r²SCAN": -0.62, "HSE06": -0.62, "PBEsol": -0.58}, {"member": "Hg_Si(-2)", "note": "The C is on or near a site of its own, 2.2 Å from the nearest part of the defect, and has 3 Si at 1.80 to 1.81 Å and 1 Hg at 2.18 Å. The site of Si that holds Hg is of kind 2 of 2, which has 4 C at 1.89 to 1.90 Å in the perfect crystal.", "r²SCAN": -1.74, "HSE06": -1.76, "PBEsol": -1.63}, {"member": "In_Si(-1)", "note": "The C is on or near a site of its own, 2.1 Å from the nearest part of the defect, and has 3 Si at 1.83 Å and 1 In at 2.12 Å. The site of Si that holds In is of kind 2 of 2, which has 4 C at 1.89 to 1.90 Å in the perfect crystal.", "r²SCAN": -1.07, "HSE06": -1.07, "PBEsol": -0.99}, {"member": "Ir_Si(+1)", "note": "The C is on or near a site of its own, 2.0 Å from the nearest part of the defect, and has 3 Si at 1.90 Å and 1 Ir at 1.98 Å. The site of Si that holds Ir is of kind 1 of 2, which has 4 C at 1.88 to 1.89 Å in the perfect crystal.", "r²SCAN": 0.96, "HSE06": 1.02, "PBEsol": 0.94}, {"member": "Mg_Si(-2)", "note": "The C is on or near a site of its own, 2.1 Å from the nearest part of the defect, and has 3 Si at 1.81 Å and 1 Mg at 2.08 Å. The site of Si that holds Mg is of kind 1 of 2, which has 4 C at 1.88 to 1.89 Å in the perfect crystal.", "r²SCAN": -2.02, "HSE06": -2.05, "PBEsol": -1.93}, {"member": "Mo_Si(+2)", "note": "The C is on or near a site of its own, 1.9 Å from the nearest part of the defect, and has 3 Si at 1.93 to 1.94 Å and 1 Mo at 1.94 Å. The site of Si that holds Mo is of kind 2 of 2, which has 4 C at 1.89 to 1.90 Å in the perfect crystal.", "r²SCAN": 1.28, "HSE06": 1.36, "PBEsol": 1.22}, {"member": "Nb_Si(+1)", "note": "The C is on or near a site of its own, 2.0 Å from the nearest part of the defect, and has 3 Si at 1.88 to 1.89 Å and 1 Nb at 2.02 Å. The site of Si that holds Nb is of kind 1 of 2, which has 4 C at 1.88 to 1.89 Å in the perfect crystal.", "r²SCAN": 0.28, "HSE06": 0.3, "PBEsol": 0.27}, {"member": "Os_Si(0)", "note": "The C is on or near a site of its own, 2.0 Å from the nearest part of the defect, and has 3 Si at 1.88 Å and 1 Os at 1.99 Å. The site of Si that holds Os is of kind 2 of 2, which has 4 C at 1.89 to 1.90 Å in the perfect crystal.", "r²SCAN": 0.12, "HSE06": 0.11, "PBEsol": 0.17}, {"member": "P_Si(+1)", "note": "The C is on or near a site of its own, 1.8 Å from the nearest part of the defect, and has 1 P at 1.82 Å and 3 Si at 1.92 to 1.93 Å. The site of Si that holds P is of kind 1 of 2, which has 4 C at 1.88 to 1.89 Å in the perfect crystal.", "r²SCAN": 1.14, "HSE06": 1.16, "PBEsol": 1.09}, {"member": "Pd_Si(+2)", "note": "The C is on or near a site of its own, 2.0 Å from the nearest part of the defect, and has 3 Si at 1.90 Å and 1 Pd at 2.02 Å. The site of Si that holds Pd is of kind 2 of 2, which has 4 C at 1.89 to 1.90 Å in the perfect crystal. With the hole the lowest empty level lies only 0.12 eV in r²SCAN above the highest filled one, at this k-point, and the far atoms feel only part of the charge that they do of a hole in the perfect crystal (51% in r²SCAN and 55% in HSE06). So some charge may have fallen towards that hole, or another final state may lie close by, and this shift is less sure.", "r²SCAN": 1.45, "HSE06": 1.72}, {"member": "Pt_Si(+2)", "note": "The C is on or near a site of its own, 2.0 Å from the nearest part of the defect, and has 3 Si at 1.91 to 1.92 Å and 1 Pt at 2.00 Å. The site of Si that holds Pt is of kind 2 of 2, which has 4 C at 1.89 to 1.90 Å in the perfect crystal. With the hole the lowest empty level lies only 0.18 eV in PBEsol above the highest filled one, at this k-point, and the far atoms feel only part of the charge that they do of a hole in the perfect crystal (55% in PBEsol). So some charge may have fallen towards that hole, or another final state may lie close by, and this shift is less sure.", "r²SCAN": 1.73, "HSE06": 1.93, "PBEsol": 1.62}, {"member": "Re_Si(-1)", "note": "The C is on or near a site of its own, 2.0 Å from the nearest part of the defect, and has 3 Si at 1.86 Å and 1 Re at 2.03 Å. The site of Si that holds Re is of kind 2 of 2, which has 4 C at 1.89 to 1.90 Å in the perfect crystal.", "r²SCAN": -0.7, "HSE06": -0.76, "PBEsol": -0.57}, {"member": "Rh_Si(+1)", "note": "The C is on or near a site of its own, 2.0 Å from the nearest part of the defect, and has 3 Si at 1.90 Å and 1 Rh at 1.97 Å. The site of Si that holds Rh is of kind 2 of 2, which has 4 C at 1.89 to 1.90 Å in the perfect crystal.", "r²SCAN": 0.91, "HSE06": 1.0, "PBEsol": 0.89}, {"member": "Ru_Si(0)", "note": "The C is on or near a site of its own, 2.0 Å from the nearest part of the defect, and has 3 Si at 1.88 Å and 1 Ru at 1.98 Å. The site of Si that holds Ru is of kind 2 of 2, which has 4 C at 1.89 to 1.90 Å in the perfect crystal.", "r²SCAN": 0.04, "HSE06": 0.03, "PBEsol": 0.09}, {"member": "S_Si(+2)", "note": "The C is on or near a site of its own, 1.8 Å from the nearest part of the defect, and has 1 S at 1.80 Å and 3 Si at 1.95 to 1.96 Å. The site of Si that holds S is of kind 1 of 2, which has 4 C at 1.88 to 1.89 Å in the perfect crystal.", "r²SCAN": 2.31, "HSE06": 2.38, "PBEsol": 2.2}, {"member": "S_Si(-2)", "note": "The C is on or near a site of its own, 1.9 Å from the nearest part of the defect, and has 3 Si at 1.84 to 1.91 Å and 1 S at 1.86 Å. The site of Si that holds S is of kind 1 of 2, which has 4 C at 1.88 to 1.89 Å in the perfect crystal.", "r²SCAN": -0.46, "HSE06": -0.44, "PBEsol": -0.43}, {"member": "S_Si(0)", "note": "The C is on or near a site of its own, 1.8 Å from the nearest part of the defect, and has 1 S at 1.80 Å and 3 Si at 1.87 to 1.95 Å. The site of Si that holds S is of kind 1 of 2, which has 4 C at 1.88 to 1.89 Å in the perfect crystal. Another C shifts the other way, by -2.06 eV in r²SCAN.", "r²SCAN": 1.27, "HSE06": 1.31, "PBEsol": 1.19}, {"member": "Sc_Si(-1)", "note": "The C is on or near a site of its own, 2.1 Å from the nearest part of the defect, and has 3 Si at 1.82 to 1.83 Å and 1 Sc at 2.11 Å. The site of Si that holds Sc is of kind 1 of 2, which has 4 C at 1.88 to 1.89 Å in the perfect crystal.", "r²SCAN": -1.4, "HSE06": -1.42, "PBEsol": -1.33}, {"member": "Ta_Si(+1)", "note": "The C is on or near a site of its own, 2.0 Å from the nearest part of the defect, and has 3 Si at 1.88 to 1.89 Å and 1 Ta at 2.02 Å. The site of Si that holds Ta is of kind 1 of 2, which has 4 C at 1.88 to 1.89 Å in the perfect crystal.", "r²SCAN": 0.3, "HSE06": 0.32, "PBEsol": 0.29}, {"member": "Tc_Si(-1)", "note": "The C is on or near a site of its own, 2.0 Å from the nearest part of the defect, and has 3 Si at 1.86 Å and 1 Tc at 2.02 Å. The site of Si that holds Tc is of kind 2 of 2, which has 4 C at 1.89 to 1.90 Å in the perfect crystal.", "r²SCAN": -0.81, "HSE06": -0.88, "PBEsol": -0.69}, {"member": "Ti_Si(0)", "note": "The C is on or near a site of its own, 2.0 Å from the nearest part of the defect, and has 3 Si at 1.86 to 1.87 Å and 1 Ti at 2.00 Å. The site of Si that holds Ti is of kind 1 of 2, which has 4 C at 1.88 to 1.89 Å in the perfect crystal.", "r²SCAN": -0.48, "HSE06": -0.47, "PBEsol": -0.45}, {"member": "V_Si(+1)", "note": "The C is on or near a site of its own, 1.9 Å from the nearest part of the defect, and has 1 V at 1.91 Å and 3 Si at 1.91 Å. The site of Si that holds V is of kind 2 of 2, which has 4 C at 1.89 to 1.90 Å in the perfect crystal.", "r²SCAN": 0.47, "HSE06": 0.53, "PBEsol": 0.45}, {"member": "W_Si(+2)", "note": "The C is on or near a site of its own, 2.0 Å from the nearest part of the defect, and has 3 Si at 1.93 Å and 1 W at 1.96 Å. The site of Si that holds W is of kind 1 of 2, which has 4 C at 1.88 to 1.89 Å in the perfect crystal.", "r²SCAN": 1.26, "HSE06": 1.32, "PBEsol": 1.21}, {"member": "Y_Si(-1)", "note": "The C is on or near a site of its own, 2.2 Å from the nearest part of the defect, and has 3 Si at 1.81 to 1.82 Å and 1 Y at 2.22 Å. The site of Si that holds Y is of kind 1 of 2, which has 4 C at 1.88 to 1.89 Å in the perfect crystal.", "r²SCAN": -1.56, "HSE06": -1.58, "PBEsol": -1.47}, {"member": "Zn_Si(-2)", "note": "The C is on or near a site of its own, 2.0 Å from the nearest part of the defect, and has 3 Si at 1.82 Å and 1 Zn at 2.03 Å. The site of Si that holds Zn is of kind 2 of 2, which has 4 C at 1.89 to 1.90 Å in the perfect crystal.", "r²SCAN": -1.77, "HSE06": -1.81, "PBEsol": -1.67}, {"member": "Zr_Si(0)", "note": "The C is on or near a site of its own, 2.1 Å from the nearest part of the defect, and has 3 Si at 1.84 to 1.85 Å and 1 Zr at 2.11 Å. The site of Si that holds Zr is of kind 1 of 2, which has 4 C at 1.88 to 1.89 Å in the perfect crystal.", "r²SCAN": -0.66, "HSE06": -0.67, "PBEsol": -0.62}], "agreement": {"margin": 0.1, "all methods": {"on_each_member's_sign": {"agree": 36, "disagree": 0, "too_close_to_tell": 2}, "on_each_pair's_order": {"agree": 671, "disagree": 0, "too_close_to_tell": 32}}, "HSE06 against r²SCAN": {"on_each_member's_sign": {"agree": 36, "disagree": 0, "too_close_to_tell": 2}, "on_each_pair's_order": {"agree": 675, "disagree": 0, "too_close_to_tell": 28}, "mean_difference": 0.0166, "mean_absolute_difference_as_percent_of_the_mean_size": 3.9, "mean_absolute_difference_in_changes_between_members_as_percent_of_their_mean_size": 4.6}, "PBEsol against r²SCAN": {"on_each_member's_sign": {"agree": 35, "disagree": 0, "too_close_to_tell": 2}, "on_each_pair's_order": {"agree": 636, "disagree": 0, "too_close_to_tell": 30}, "mean_difference": 0.0368, "mean_absolute_difference_as_percent_of_the_mean_size": 6.0, "mean_absolute_difference_in_changes_between_members_as_percent_of_their_mean_size": 5.6}}}, {"quantity": "the Si 2p shift of the defect's own Si, or else of the one whose bonds it changes most, or if our count of bonds finds none, of the one within 5.5 Å that has the largest initial-state shift, against its own site in the perfect crystal (or, if it's on none, the mean of the sites), in eV", "methods_and_checks": ["Each is a ΔSCF shift in VASP, with a whole core hole, on r²SCAN's structure in a cell of 160 sites, and is positive for a higher binding energy. A small v is a vacancy. This method missed its lab check: r²SCAN's shifts of hosts' atoms were a mean 56% off those measured for the same bonds at surfaces, at interfaces and in films, mostly too large at charged defects and too small at neutral ones, and its shifts of guests were 89% off. That of Si–H in silicon had the wrong sign, and no metal's line was checked. In our tests on a few gas molecules, the frozen core of this PAW file for Si made Si 2p shifts about 10% larger than all-electron ΔSCF's in PySCF with bonds to F or Cl, and about 20% with bonds to O."], "members": [{"member": "Ag_Si(-3)", "note": "The Si is on or near a site of its own, 3.2 Å from the nearest part of the defect, and has 4 C at 1.79 to 1.91 Å. It was chosen for its initial-state shift. The site of Si that holds Ag is of kind 1 of 2, which has 4 C at 1.88 to 1.89 Å in the perfect crystal.", "r²SCAN": -1.45, "HSE06": -1.46, "PBEsol": -1.4}, {"member": "Al_Si(-1)", "note": "The Si is on or near a site of its own, 3.1 Å from the nearest part of the defect, and has 4 C at 1.85 to 1.90 Å. It was chosen for its initial-state shift. The site of Si that holds Al is of kind 2 of 2, which has 4 C at 1.89 to 1.90 Å in the perfect crystal.", "r²SCAN": -0.49, "HSE06": -0.49, "PBEsol": -0.48}, {"member": "As_Si(+1)", "note": "The Si is on or near a site of its own, 3.1 Å from the nearest part of the defect, and has 4 C at 1.87 to 1.90 Å. It was chosen for its initial-state shift. The site of Si that holds As is of kind 1 of 2, which has 4 C at 1.88 to 1.89 Å in the perfect crystal.", "r²SCAN": 0.45, "HSE06": 0.46, "PBEsol": 0.44}, {"member": "Au_Si(-3)", "note": "The Si is on or near a site of its own, 3.1 Å from the nearest part of the defect, and has 4 C at 1.79 to 1.91 Å. It was chosen for its initial-state shift. The site of Si that holds Au is of kind 2 of 2, which has 4 C at 1.89 to 1.90 Å in the perfect crystal.", "r²SCAN": -1.45, "HSE06": -1.46, "PBEsol": -1.41}, {"member": "B_Si(-1)", "note": "The Si is on or near a site of its own, 3.0 Å from the nearest part of the defect, and has 4 C at 1.88 to 1.91 Å. It was chosen for its initial-state shift. The site of Si that holds B is of kind 2 of 2, which has 4 C at 1.89 to 1.90 Å in the perfect crystal.", "r²SCAN": -0.5, "HSE06": -0.5, "PBEsol": -0.48}, {"member": "Be_Si(-2)", "note": "The Si is on or near a site of its own, 3.0 Å from the nearest part of the defect, and has 4 C at 1.83 to 1.91 Å. It was chosen for its initial-state shift. The site of Si that holds Be is of kind 2 of 2, which has 4 C at 1.89 to 1.90 Å in the perfect crystal.", "r²SCAN": -0.97, "HSE06": -0.98, "PBEsol": -0.94}, {"member": "Ca_Si(-2)", "note": "The Si is on or near a site of its own, 3.1 Å from the nearest part of the defect, and has 4 C at 1.79 to 1.93 Å. It was chosen for its initial-state shift. The site of Si that holds Ca is of kind 1 of 2, which has 4 C at 1.88 to 1.89 Å in the perfect crystal.", "r²SCAN": -1.02, "HSE06": -1.02, "PBEsol": -0.99}, {"member": "Cd_Si(-2)", "note": "The Si is on or near a site of its own, 3.1 Å from the nearest part of the defect, and has 4 C at 1.81 to 1.91 Å. It was chosen for its initial-state shift. The site of Si that holds Cd is of kind 1 of 2, which has 4 C at 1.88 to 1.89 Å in the perfect crystal.", "r²SCAN": -0.99, "HSE06": -1.0, "PBEsol": -0.97}, {"member": "Co_Si(+1)", "note": "The Si is on or near a site of its own, 3.1 Å from the nearest part of the defect, and has 4 C at 1.87 to 1.91 Å. It was chosen for its initial-state shift. The site of Si that holds Co is of kind 2 of 2, which has 4 C at 1.89 to 1.90 Å in the perfect crystal.", "r²SCAN": 0.36, "HSE06": 0.4, "PBEsol": 0.35}, {"member": "Cu_Si(-3)", "note": "The Si is on or near a site of its own, 3.0 Å from the nearest part of the defect, and has 4 C at 1.80 to 1.91 Å. It was chosen for its initial-state shift. The site of Si that holds Cu is of kind 2 of 2, which has 4 C at 1.89 to 1.90 Å in the perfect crystal.", "r²SCAN": -1.46, "HSE06": -1.47, "PBEsol": -1.41}, {"member": "Ga_Si(-1)", "note": "The Si is on or near a site of its own, 3.1 Å from the nearest part of the defect, and has 4 C at 1.84 to 1.90 Å. It was chosen for its initial-state shift. The site of Si that holds Ga is of kind 2 of 2, which has 4 C at 1.89 to 1.90 Å in the perfect crystal.", "r²SCAN": -0.51, "HSE06": -0.51, "PBEsol": -0.5}, {"member": "Ge_Si(0)", "note": "The Si is on or near a site of its own, 3.1 Å from the nearest part of the defect, and has 4 C at 1.87 to 1.90 Å. It was chosen for its initial-state shift. The site of Si that holds Ge is of kind 2 of 2, which has 4 C at 1.89 to 1.90 Å in the perfect crystal.", "r²SCAN": -0.03, "HSE06": -0.03, "PBEsol": -0.03}, {"member": "Hf_Si(0)", "note": "The Si is on or near a site of its own, 4.9 Å from the nearest part of the defect, and has 4 C at 1.88 to 1.92 Å. It was chosen for its initial-state shift. The site of Si that holds Hf is of kind 1 of 2, which has 4 C at 1.88 to 1.89 Å in the perfect crystal.", "r²SCAN": 0.13, "HSE06": 0.14, "PBEsol": 0.12}, {"member": "Hg_Si(-2)", "note": "The Si is on or near a site of its own, 3.1 Å from the nearest part of the defect, and has 4 C at 1.81 to 1.91 Å. It was chosen for its initial-state shift. The site of Si that holds Hg is of kind 2 of 2, which has 4 C at 1.89 to 1.90 Å in the perfect crystal.", "r²SCAN": -1.0, "HSE06": -1.0, "PBEsol": -0.97}, {"member": "In_Si(-1)", "note": "The Si is on or near a site of its own, 3.1 Å from the nearest part of the defect, and has 4 C at 1.83 to 1.91 Å. It was chosen for its initial-state shift. The site of Si that holds In is of kind 2 of 2, which has 4 C at 1.89 to 1.90 Å in the perfect crystal.", "r²SCAN": -0.53, "HSE06": -0.53, "PBEsol": -0.52}, {"member": "Ir_Si(+1)", "note": "The Si is on or near a site of its own, 3.1 Å from the nearest part of the defect, and has 4 C at 1.87 to 1.90 Å. It was chosen for its initial-state shift. The site of Si that holds Ir is of kind 1 of 2, which has 4 C at 1.88 to 1.89 Å in the perfect crystal.", "r²SCAN": 0.33, "HSE06": 0.35, "PBEsol": 0.32}, {"member": "Mg_Si(-2)", "note": "The Si is on or near a site of its own, 3.1 Å from the nearest part of the defect, and has 4 C at 1.81 to 1.91 Å. It was chosen for its initial-state shift. The site of Si that holds Mg is of kind 1 of 2, which has 4 C at 1.88 to 1.89 Å in the perfect crystal.", "r²SCAN": -0.97, "HSE06": -0.98, "PBEsol": -0.95}, {"member": "Mo_Si(+2)", "note": "The Si is on or near a site of its own, 3.1 Å from the nearest part of the defect, and has 4 C at 1.87 to 1.94 Å. It was chosen for its initial-state shift. The site of Si that holds Mo is of kind 2 of 2, which has 4 C at 1.89 to 1.90 Å in the perfect crystal.", "r²SCAN": 0.92, "HSE06": 0.96, "PBEsol": 0.89}, {"member": "Nb_Si(+1)", "note": "The Si is on or near a site of its own, 3.1 Å from the nearest part of the defect, and has 4 C at 1.87 to 1.90 Å. It was chosen for its initial-state shift. The site of Si that holds Nb is of kind 1 of 2, which has 4 C at 1.88 to 1.89 Å in the perfect crystal.", "r²SCAN": 0.47, "HSE06": 0.48, "PBEsol": 0.45}, {"member": "Os_Si(0)", "note": "The Si is on or near a site of its own, 3.1 Å from the nearest part of the defect, and has 4 C at 1.86 to 1.89 Å. It was chosen for its initial-state shift. The site of Si that holds Os is of kind 2 of 2, which has 4 C at 1.89 to 1.90 Å in the perfect crystal.", "r²SCAN": -0.14, "HSE06": -0.12, "PBEsol": -0.14}, {"member": "P_Si(+1)", "note": "The Si is on or near a site of its own, 3.1 Å from the nearest part of the defect, and has 4 C at 1.87 to 1.92 Å. It was chosen for its initial-state shift. The site of Si that holds P is of kind 1 of 2, which has 4 C at 1.88 to 1.89 Å in the perfect crystal.", "r²SCAN": 0.49, "HSE06": 0.5, "PBEsol": 0.48}, {"member": "Pd_Si(+2)", "note": "The Si is on or near a site of its own, 3.1 Å from the nearest part of the defect, and has 4 C at 1.87 to 1.90 Å. It was chosen for its initial-state shift. The site of Si that holds Pd is of kind 2 of 2, which has 4 C at 1.89 to 1.90 Å in the perfect crystal.", "r²SCAN": 0.74, "HSE06": 0.79, "PBEsol": 0.71}, {"member": "Pt_Si(+2)", "note": "The Si is on or near a site of its own, 3.1 Å from the nearest part of the defect, and has 4 C at 1.87 to 1.91 Å. It was chosen for its initial-state shift. The site of Si that holds Pt is of kind 2 of 2, which has 4 C at 1.89 to 1.90 Å in the perfect crystal.", "r²SCAN": 0.76, "HSE06": 0.81, "PBEsol": 0.73}, {"member": "Re_Si(-1)", "note": "The Si is on or near a site of its own, 3.1 Å from the nearest part of the defect, and has 4 C at 1.83 to 1.89 Å. It was chosen for its initial-state shift. The site of Si that holds Re is of kind 2 of 2, which has 4 C at 1.89 to 1.90 Å in the perfect crystal.", "r²SCAN": -0.62, "HSE06": -0.61, "PBEsol": -0.59}, {"member": "Rh_Si(+1)", "note": "The Si is on or near a site of its own, 3.1 Å from the nearest part of the defect, and has 4 C at 1.88 to 1.90 Å. It was chosen for its initial-state shift. The site of Si that holds Rh is of kind 2 of 2, which has 4 C at 1.89 to 1.90 Å in the perfect crystal.", "r²SCAN": 0.34, "HSE06": 0.36, "PBEsol": 0.33}, {"member": "Ru_Si(0)", "note": "The Si is on or near a site of its own, 3.1 Å from the nearest part of the defect, and has 4 C at 1.88 to 1.89 Å. It was chosen for its initial-state shift. The site of Si that holds Ru is of kind 2 of 2, which has 4 C at 1.89 to 1.90 Å in the perfect crystal.", "r²SCAN": -0.13, "HSE06": -0.11, "PBEsol": -0.12}, {"member": "S_Si(+2)", "note": "The Si is on or near a site of its own, 3.1 Å from the nearest part of the defect, and has 4 C at 1.86 to 1.95 Å. It was chosen for its initial-state shift. The site of Si that holds S is of kind 1 of 2, which has 4 C at 1.88 to 1.89 Å in the perfect crystal.", "r²SCAN": 0.96, "HSE06": 0.97, "PBEsol": 0.93}, {"member": "Sc_Si(-1)", "note": "The Si is on or near a site of its own, 3.1 Å from the nearest part of the defect, and has 4 C at 1.82 to 1.90 Å. It was chosen for its initial-state shift. The site of Si that holds Sc is of kind 1 of 2, which has 4 C at 1.88 to 1.89 Å in the perfect crystal.", "r²SCAN": -0.51, "HSE06": -0.5, "PBEsol": -0.49}, {"member": "Ta_Si(+1)", "note": "The Si is on or near a site of its own, 3.2 Å from the nearest part of the defect, and has 4 C at 1.88 to 1.90 Å. It was chosen for its initial-state shift. The site of Si that holds Ta is of kind 1 of 2, which has 4 C at 1.88 to 1.89 Å in the perfect crystal.", "r²SCAN": 0.47, "HSE06": 0.48, "PBEsol": 0.45}, {"member": "Tc_Si(-1)", "note": "The Si is on or near a site of its own, 3.1 Å from the nearest part of the defect, and has 4 C at 1.83 to 1.90 Å. It was chosen for its initial-state shift. The site of Si that holds Tc is of kind 2 of 2, which has 4 C at 1.89 to 1.90 Å in the perfect crystal.", "r²SCAN": -0.6, "HSE06": -0.59, "PBEsol": -0.58}, {"member": "V_Si(+1)", "note": "The Si is on or near a site of its own, 3.1 Å from the nearest part of the defect, and has 4 C at 1.87 to 1.91 Å. It was chosen for its initial-state shift. The site of Si that holds V is of kind 2 of 2, which has 4 C at 1.89 to 1.90 Å in the perfect crystal.", "r²SCAN": 0.47, "HSE06": 0.49, "PBEsol": 0.46}, {"member": "W_Si(+2)", "note": "The Si is on or near a site of its own, 3.2 Å from the nearest part of the defect, and has 4 C at 1.87 to 1.93 Å. It was chosen for its initial-state shift. The site of Si that holds W is of kind 1 of 2, which has 4 C at 1.88 to 1.89 Å in the perfect crystal.", "r²SCAN": 0.92, "HSE06": 0.95, "PBEsol": 0.89}, {"member": "Y_Si(-1)", "note": "The Si is on or near a site of its own, 3.1 Å from the nearest part of the defect, and has 4 C at 1.81 to 1.93 Å. It was chosen for its initial-state shift. The site of Si that holds Y is of kind 1 of 2, which has 4 C at 1.88 to 1.89 Å in the perfect crystal.", "r²SCAN": -0.54, "HSE06": -0.53, "PBEsol": -0.52}, {"member": "Zn_Si(-2)", "note": "The Si is on or near a site of its own, 3.1 Å from the nearest part of the defect, and has 4 C at 1.82 to 1.91 Å. It was chosen for its initial-state shift. The site of Si that holds Zn is of kind 2 of 2, which has 4 C at 1.89 to 1.90 Å in the perfect crystal.", "r²SCAN": -0.99, "HSE06": -0.99, "PBEsol": -0.97}, {"member": "Zr_Si(0)", "note": "The Si is on or near a site of its own, 4.9 Å from the nearest part of the defect, and has 4 C at 1.88 to 1.93 Å. It was chosen for its initial-state shift. The site of Si that holds Zr is of kind 1 of 2, which has 4 C at 1.88 to 1.89 Å in the perfect crystal.", "r²SCAN": 0.14, "HSE06": 0.15, "PBEsol": 0.14}], "agreement": {"margin": 0.1, "all methods": {"on_each_member's_sign": {"agree": 34, "disagree": 0, "too_close_to_tell": 1}, "on_each_pair's_order": {"agree": 524, "disagree": 0, "too_close_to_tell": 71}}, "HSE06 against r²SCAN": {"on_each_member's_sign": {"agree": 34, "disagree": 0, "too_close_to_tell": 1}, "on_each_pair's_order": {"agree": 525, "disagree": 0, "too_close_to_tell": 70}, "mean_difference": 0.0103, "mean_absolute_difference_as_percent_of_the_mean_size": 2.1, "mean_absolute_difference_in_changes_between_members_as_percent_of_their_mean_size": 2.1}, "PBEsol against r²SCAN": {"on_each_member's_sign": {"agree": 34, "disagree": 0, "too_close_to_tell": 1}, "on_each_pair's_order": {"agree": 528, "disagree": 0, "too_close_to_tell": 67}, "mean_difference": 0.00514, "mean_absolute_difference_as_percent_of_the_mean_size": 3.1, "mean_absolute_difference_in_changes_between_members_as_percent_of_their_mean_size": 3.1}}}]}